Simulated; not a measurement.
{"formula": "InCr5Se8", "space_group": "Cm", "property": "surface energy and band edges", "of": {"face": "(4 0 -1)", "terminations": ["2 Se, with Cr at 0.65 Å and In at 0.85 Å beneath it as cut", "Se, with Cr at 0.70 Å, Se at 1.42 Å, 2 Se at 1.62 Å, Cr at 2.31 Å and CrSe at 2.96 Å beneath it as cut"]}, "method": {"name": "r²SCAN on a slab", "program": "dft"}, "notes": ["The cut parts a slightly buckled plane of atoms, and a face that ends in the whole plane can have very different values.", "The cut breaks 7.5 Cr–Se (2.51 to 2.57 Å) and 4.5 In–Se (3.26 to 3.58 Å) bonds per nm², for the two new faces together.", "The slab's two sides differ, so its energy and stress are their means, and any pair of numbers is in the order of the terminations.", "The slab is bare and stoichiometric. A learned potential (PET-OMat) chose its cut.", "The remaining notes are on the crystal's structure and ground state.", "r²SCAN can choose the wrong magnetic order, or give one to a crystal that really has none."], "caution": "Some of these results are doubtful; see the notes after them.", "values": {"mean_surface_energy_J_per_m2": null, "ionisation_energy_eV": null, "electron_affinity_eV": null}, "structure": {"cell": {"a": 19.065, "b": 3.656, "c": 9.079, "beta": 105.31}, "sites": [["In", "2a", 0, 0, 0], ["Cr", "2a", 0.1276, 0, 0.4666], ["Cr", "2a", 0.1737, 0, 0.8247], ["Cr", "2a", 0.4682, 0, 0.4909], ["Cr", "2a", 0.7649, 0, 0.1588], ["Cr", "2a", 0.8127, 0, 0.5198], ["Se", "2a", 0.045, 0, 0.6417], ["Se", "2a", 0.2318, 0, 0.3382], ["Se", "2a", 0.2973, 0, 0.0021], ["Se", "2a", 0.3867, 0, 0.6706], ["Se", "2a", 0.5531, 0, 0.314], ["Se", "2a", 0.6394, 0, 0.9819], ["Se", "2a", 0.7078, 0, 0.6492], ["Se", "2a", 0.8924, 0, 0.3397]], "relaxed_in": "r²SCAN", "starting_structure": "a guess, made by putting other elements into another crystal's structure, and relaxing or resizing it with learned potentials", "slab": {"atoms": 70, "thickness_A": 23.0, "surface_cell": {"a": 3.66, "b": 18.24, "gamma": 84.2}}}, "ground_state": {"method": "r²SCAN", "program": "dft", "energy_above_hull_meV_per_atom": 15, "magnetic_order": "ferromagnetic"}, "notes_on_the_results": {"notes": ["As cut, the slab has an electric field inside, from a polar cut or from charge that passes between its sides, and it wasn't relaxed. Another termination of this face needn't have one. Such a field tilts a slab's levels, and makes its energy depend on its thickness. So its figures are unreliable, and none is given as a value.", "The remaining notes are on the crystal's structure and ground state.", "The gap depends on the magnetic order: on the k-points of the final runs in r²SCAN, an order with opposed spins at +3.2 meV per Cr has a gap about 0.4 eV wider than the given order's.", "Without a U, the gap in r²SCAN of a compound with moments on an open d shell can be several times too narrow."], "on_the_method": {"known_error": "None applies, since it gives no value."}}, "run_times": {"this_property": ["The learned potential PET-OMat, first guess at the structure, which DFT may not use (14 atoms): 8 s on 4 vCPUs (Intel Xeon).", "The learned potential PET-OMat, screening and relaxations of candidate slabs, 5 runs (at most 96 atoms): from 86 s (1 face) to 4.8 min (15 faces) on 16 vCPUs, summing to 11 min.", "r²SCAN single point, 27 runs (spin-polarised): from 33 s (14 atoms, 136 k-points) to 13 min (126 atoms, 8 k-points, cell with vacuum) on 16 vCPUs, summing to 2.2 h.", "r²SCAN single point, 4 runs (spin-polarised, cell with vacuum): from 10 min (126 atoms, 18 k-points) to 47 min (126 atoms, 30 k-points) on 32 vCPUs (Intel Xeon), summing to 96 min.", "r²SCAN relaxation in a fixed cell, 7 runs (spin-polarised, cell with vacuum): from 2.4 min (42 atoms, 20 k-points, 2 steps) to 8.8 min (84 atoms, 7 k-points, 5 steps) on 16 vCPUs, summing to 41 min.", "r²SCAN relaxation in a fixed cell (126 atoms, 8 k-points, spin-polarised, cell with vacuum, 11 steps): 9.4 min on 32 vCPUs (AMD EPYC).", "HSE06 single point with band energies, 2 runs (14 atoms, 36 k-points, bands at 6 k-points, spin-polarised): 1.7 to 2.3 min each on 16 vCPUs (AMD EPYC).", "PBEsol+U single point, 6 runs (14 atoms, 10 k-points, spin-polarised): 20 to 25 s each on 4 vCPUs (AMD EPYC), summing to 2.4 min.", "PBEsol+U search for the lowest filling of the orbitals (14 atoms, 10 k-points, spin-polarised, light settings): 24 s on 4 vCPUs (AMD EPYC).", "r²SCAN single point with band energies (14 atoms, 36 k-points, bands at 1 k-point, spin-polarised): 30 s on 4 vCPUs (AMD EPYC).", "r²SCAN single point with band energies (14 atoms, 80 k-points, bands at 1 k-point, spin-polarised): 23 s on 16 vCPUs (AMD EPYC).", "HSE06 single point (42 atoms, 12 k-points, spin-polarised, cell with vacuum): 18 min on 16 vCPUs (AMD EPYC).", "Together these used 111 vCPU-hours.", "These runs were for 8 cuts of its faces together."]}}